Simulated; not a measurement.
{"formula": "Rb2TeSe2", "space_group": "Imm2", "property": "Bader charges", "method": {"name": "r²SCAN+rVV10, with Bader's analysis of the density", "program": "our DFT code", "known_error": "In our tests on over 100 crystals, our DFT code's and VASP's mean charges of an element differed by 0.01 e in the median, and by about 0.3 e at most, in perchlorates, where our DFT code's match a calculation with all the electrons."}, "notes": ["A Bader charge is not an oxidation state: in a salt it's usually smaller, and in an alloy it also counts how the atoms share the space.", "Our own script averages the atoms' charges, and gives any maximum of the density on a bond between two like atoms of a non-metal or metalloid to those atoms.", "The values leave out spin–orbit coupling.", "The remaining notes are on the crystal's structure and ground state.", "Without spin–orbit coupling, a narrow gap in r²SCAN+rVV10 of a compound of Sb, Te, Hg or Tl can be too wide as well as too narrow."], "caution": "The crystal's structure or ground state is in some doubt; see the notes after the results.", "values": {"mean_charges_e": {"Rb": 0.79, "Te": 0.24, "Se": -0.9}, "mean_basin_volumes_Å3": {"Rb": 28.2, "Te": 33.8, "Se": 37.8}}, "structure": {"cell": {"a": 7.982, "b": 10.022, "c": 4.144}, "sites": [["Rb", "4d", 0, 0.3003, 0], ["Te", "2a", 0, 0, 0.4885], ["Se", "4c", 0.2472, 0, 0.0058]], "relaxed_in": "r²SCAN+rVV10", "starting_structure": "a guess, made by putting other elements into another crystal's structure, and relaxing or resizing it with learned potentials"}, "ground_state": {"method": "r²SCAN+rVV10", "program": "our DFT code", "energy_above_hull_meV_per_atom": 20, "magnetic_order": "none"}, "notes_on_the_results": {"notes": ["The remaining notes are on the crystal's structure and ground state.", "The crystal lies 20 meV per atom above another structure of this formula, one from our own calculations in space group Cmc2_1."]}, "run_times": {"this_property": ["Our DFT code, r²SCAN+rVV10 single point with Bader charges (5 atoms, 288 k-points): 31 s on 4 vCPUs (Intel Xeon)."]}}